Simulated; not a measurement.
{"material": "Im-3m Ta(110) on R32 Ga₇Te₁₀(01-12)", "family": "metals on semiconductors and insulators", "design": {"substrate": "Ga7Te10", "film": "Ta", "fit": 1}, "method": "One abrupt interface between two stoichiometric slabs in vacuum, at 0 K, with the film strained to the substrate. Indices are on the axes of each space group's standard setting. Each crystal was relaxed beforehand in r²SCAN+rVV10 in VASP. The learned potential PET-MAD ranked its faces and endings, and with D3 chose the arrangement, and but for magnetic metals and some other magnets set the film's thinning and inner displacements and each slab's far face, which DFT holds as they are. r²SCAN+rVV10 in our DFT code (PAW, 480 eV, dipole correction) relaxed up to 6 Å on each side of the interface, and the same atoms of each slab alone, for up to three pairs of endings. The values are those of the pair with the highest work of separation less the cost of its two cuts, which is the potential's less what the bare slabs gain in DFT. Band edges are those of the unstrained bulk crystals in HSE06, plus any spin–orbit shift from r²SCAN in VASP, lined up by the atoms' potentials in each slab's middle, and followed to the interface along any field there.", "check_against_measurements": {"summary": "The barriers were compared with published measurements on 249 pairs, whatever face was measured and with a pair's two barriers related by its measured gap, and were 0.45 eV off for electrons and 0.53 for holes (root mean square), with the largest misses on wide gaps. Their differences between two substrates under one metal beat predicting none, though for electrons only narrowly without the gaps of over 5 eV, but those between two metals on one substrate didn't: they were 0.44 eV off against 0.38, though 70% of those measured at 0.2 eV or more had the right sign. The works were compared with those of 62 pairs, mostly from liquid drops on ceramics or glass and then raised by 28% (the median by which the solid metals' calculated surface energies exceed their liquids' measured surface tensions), and were 0.76 J/m² too high on average, most of all on nitrides, SiC and diamond, and their differences were worse than predicting none (1.04 against 0.54 J/m²). The dipole is unchecked. Where two metals' barriers were calculated to differ by 0.65 eV or more, the measured difference was typically a third of that, so a ranking of metals is the calculation's, and may not hold in real contacts. The 25 electron barriers that were calculated at 0.6 eV or less, with 1.5 eV or more for holes, were 0.5 eV too low on average. About a fifth of the library was added after this comparison: most of its magnets, ordered alloys and semimetals, every crystal of over 24 atoms, and those with Pr, Nd or a noble gas. Eleven electron barriers with those metals, seven of them Cr's, were then 0.77 eV off, or 0.43 without Cr on BN, which was 2.2 eV too low. Three more were stopped unfinished.", "properties": {"electron barrier": {"bar": "missed, with an error in a change of substrate of 0.63 eV, against a bar of 0.40 and 1.31 for predicting no change", "least_change_taken_as_resolved": "0.65 eV"}, "hole barrier": {"bar": "missed, with an error in a change of substrate of 0.80 eV, against a bar of 0.40 and 1.71 for predicting no change", "least_change_taken_as_resolved": "0.8 eV"}}, "failed": {"a barrier's change between two metals on one substrate": "an error of 0.44 eV, against a bar of 0.40 and 0.38 for predicting no change", "work of separation": "an error in a change of 1.04 J/m², against a bar of 0.45 and 0.54 for predicting no change"}}, "known_limit": "Against measurements of liquid metals on crystals with a gap, this method's works of separation did worse than predicting no change. They are those of ideal, clean faces, and can be many times the measured ones, above all on diamond, SiC and nitrides.", "warnings": ["Only those faces of Ga₇Te₁₀ that have small cells were tried, so it may have one of lower energy.", "Nothing tests how far the two crystals would react in time, or whether this interface could be grown. Other faces, endings or oxygen contents can give very different values."], "caution": "Some of these results are doubtful; see the notes after them.", "substrate": {"formula": "Ga7Te10", "space_group": "R32", "lattice_lengths_A": [14.383, 14.383, 17.891], "face": "(01-12)", "cells_in_the_ending": 1, "outer_planes_before_relaxing": "Te, Ga₂Te at 0.7 Å, GaTe at 1.1 Å, Te₂ at 1.6 Å (the cut goes through a plane of Te₂, and leaves it partly filled, with Te)", "on_the_relaxed_bare_face": "each element's outermost atom lies at a depth of 0.0 Å for Te and 1.3 Å for Ga", "hse06_gap_eV": 1.49, "r2scan_rvv10_gap_without_spin_orbit_coupling_eV": 1.15, "spin_orbit_coupling_included": true, "bare_ionisation_energy_eV": 5.57, "bare_electron_affinity_eV": 4.08}, "film": {"formula": "Ta", "space_group": "Im-3m", "lattice_lengths_A": [3.294, 3.294, 3.294], "face": "(110)", "cells_in_the_ending": 1, "outer_planes_before_relaxing": "Ta, Ta at 2.3 Å", "note": "The lattice lengths are the unstrained crystal's, and the bare levels the strained film's.", "bare_work_function_eV": 4.83}, "fit": "18 cells of Ta(110) on 1 of Ga₇Te₁₀(01-12), with [2-21] along [01-1-1], in 147.0 Å² and 226 atoms; the film is strained by +3.5% and +2.9% in the plane and −3.4% along its normal", "values": {"electron_barrier_eV": 0.94, "hole_barrier_eV": 0.55, "work_of_separation_J_per_m2": 2.69, "shortest_distance_across_A": 2.61, "interface_dipole_eV": -0.19}, "standard_errors": {}, "definitions": {"electron_barrier_eV": "The substrate's conduction edge less the Fermi level.", "hole_barrier_eV": "The Fermi level less the substrate's valence edge.", "work_of_separation_J_per_m2": "The energy to part the interface into two relaxed slabs, with the film still strained.", "shortest_distance_across_A": "The shortest distance between an atom of the substrate and one of the film.", "interface_dipole_eV": "How far joining raises the film's levels against the substrate's, from where a common vacuum level puts them."}, "search": ["the learned potential PET-MAD, with D3's dispersion, relaxed 32 placings, and has a work of separation of 2.62 J/m² for this one", "Ga₇Te₁₀ ends, before relaxing and in one cell of its face, in Te, Ga₂Te at 0.7 Å, GaTe at 1.1 Å, Te₂ at 1.6 Å (the cut goes through a plane of Te₂, and leaves it partly filled, with Te)"], "other_endings": [], "bonding": "shortest distance across 2.61 Å (Ta–Ga, the film's atom first); contacts within 1.17 times their covalent radii and 0.7 Å of both atoms' shortest: Ta–Ga 8.8 per nm² at 2.61–3.14 Å, Ta–Te 18.4 per nm² at 2.68–3.38 Å", "structure": {"cell_A": [[10.224, 0.0, 0.0], [0.0, 14.383, 0.0], [0.0, 0.0, 51.84]], "symbols": "Te Ga Ga Te Ga Te Te Te Te Ga Te Te Te Ga Te Ga Ga Ga Ga Te Ga Te Te Te Ga Te Te Te Te Ga Te Ga Ga Te Te Ga Ga Te Ga Te Te Te Te Ga Te Te Te Ga Te Ga Ga Ga Ga Te Ga Te Te Te Ga Te Te Te Te Ga Te Ga Ga Te Te Ga Ga Te Ga Te Te Te Te Ga Te Te Te Ga Te Ga Ga Ga Ga Te Ga Te Te Te Ga Te Te Te Te Ga Te Ga Ga Te Te Ga Ga Te Ga Te Te Te Te Ga Te Te Te Ga Te Ga Ga Ga Ga Te Ga Te Te Te Ga Te Te Te Te Ga Te Ga Ga Te Ta Ta Ta Ta Ta Ta Ta Ta Ta Ta Ta Ta Ta Ta Ta Ta Ta Ta Ta Ta Ta Ta Ta Ta Ta Ta Ta Ta Ta Ta Ta Ta Ta Ta Ta Ta Ta Ta Ta Ta Ta Ta Ta Ta Ta Ta Ta Ta Ta Ta Ta Ta Ta Ta Ta Ta Ta Ta Ta Ta Ta Ta Ta Ta Ta Ta Ta Ta Ta Ta Ta Ta Ta Ta Ta Ta Ta Ta Ta Ta Ta Ta Ta Ta Ta Ta Ta Ta Ta Ta", "substrate_atoms": 136, "positions_from_the_learned_potential_A": [[0.3, 5.99, 6.55], [9.06, 10.29, 7.66], [4.65, 3.67, 7.45], [7.86, 12.61, 7.38], [9.47, 0.11, 8.24], [7.32, 8.45, 7.78], [8.71, 2.45, 7.79], [4.73, 0.68, 8.16], [1.29, 10.12, 8.05], [1.19, 7.51, 8.31], [3.77, 7.21, 8.89], [2.02, 3.57, 9.02], [4.52, 11.44, 9.52], [6.68, 1.88, 9.37], [1.13, 13.74, 9.83], [6.94, 12.2, 9.93], [2.99, 1.35, 10.01], [8.12, 8.37, 10.24], [3.73, 4.99, 10.37], [10.02, 6.6, 10.5], [4.26, 9.13, 10.65], [6.25, 4.32, 10.2], [8.83, 10.8, 11.18], [7.22, 0.08, 11.3], [9.83, 0.29, 11.84], [9.84, 2.92, 11.89], [6.19, 7.91, 12.01], [2.18, 9.57, 12.29], [3.7, 1.23, 12.52], [1.04, 7.19, 12.76], [3.05, 5.44, 12.91], [7.16, 10.14, 13.14], [1.98, 3.02, 13.15], [0.32, 13.11, 13.76], [5.43, 11.93, 13.76], [8.88, 3.02, 14.37], [3.7, 10.14, 14.38], [7.81, 5.44, 14.6], [9.82, 7.19, 14.76], [7.16, 1.23, 15.0], [8.68, 9.57, 15.23], [4.67, 7.91, 15.51], [1.01, 2.89, 15.63], [1.06, 0.24, 15.71], [3.67, 0.0, 16.21], [2.02, 10.77, 16.36], [4.48, 4.23, 16.75], [6.59, 9.16, 16.84], [0.92, 6.57, 17.0], [6.93, 4.98, 17.09], [2.8, 8.41, 17.35], [7.96, 1.22, 17.43], [3.83, 12.18, 17.7], [9.83, 13.76, 17.78], [4.17, 1.97, 17.94], [6.27, 11.42, 18.04], [8.73, 3.58, 18.43], [7.08, 7.19, 18.58], [9.69, 7.43, 19.07], [9.75, 10.08, 19.16], [6.09, 0.72, 19.28], [2.08, 2.37, 19.55], [3.6, 8.42, 19.78], [0.93, 0.0, 20.02], [2.95, 12.63, 20.18], [7.05, 2.95, 20.4], [1.88, 10.21, 20.41], [0.21, 5.92, 21.02], [5.32, 4.74, 21.02], [8.77, 10.21, 21.64], [3.6, 2.95, 21.65], [7.7, 12.63, 21.87], [9.72, 0.0, 22.03], [7.05, 8.42, 22.27], [8.57, 2.37, 22.5], [4.56, 0.72, 22.77], [0.9, 10.08, 22.89], [0.96, 7.43, 22.98], [3.57, 7.19, 23.47], [1.92, 3.58, 23.62], [4.37, 11.42, 24.01], [6.48, 1.97, 24.11], [0.82, 13.76, 24.27], [6.82, 12.18, 24.35], [2.69, 1.22, 24.61], [7.85, 8.41, 24.7], [3.72, 4.98, 24.96], [9.72, 6.57, 25.05], [4.06, 9.16, 25.21], [6.17, 4.23, 25.3], [8.62, 10.77, 25.69], [6.98, 0.0, 25.84], [9.59, 0.24, 26.34], [9.64, 2.89, 26.42], [5.98, 7.91, 26.54], [1.97, 9.57, 26.82], [3.49, 1.23, 27.05], [0.83, 7.19, 27.29], [2.84, 5.44, 27.45], [6.94, 10.14, 27.67], [1.77, 3.02, 27.68], [0.11, 13.11, 28.29], [5.22, 11.93, 28.29], [8.66, 3.02, 28.9], [3.49, 10.14, 28.91], [7.59, 5.44, 29.14], [9.61, 7.19, 29.29], [6.95, 1.23, 29.53], [8.47, 9.57, 29.76], [4.29, 7.89, 29.97], [0.77, 2.85, 30.24], [0.89, 0.2, 30.26], [3.53, 0.07, 30.74], [1.78, 10.85, 30.76], [4.29, 4.36, 30.92], [6.48, 8.59, 31.35], [0.73, 6.72, 31.57], [6.31, 5.98, 31.45], [2.55, 8.57, 31.91], [7.96, 0.98, 31.9], [3.92, 12.03, 31.75], [9.49, 13.19, 31.9], [4.72, 2.1, 32.16], [6.07, 10.86, 32.7], [9.96, 4.43, 34.16], [7.41, 7.14, 34.34], [0.45, 7.56, 34.17], [9.05, 10.3, 34.26], [5.91, 0.09, 34.0], [3.02, 2.77, 34.35], [3.82, 6.39, 34.14], [9.9, 13.5, 34.47], [3.0, 12.13, 34.32], [8.75, 1.59, 34.15], [2.86, 8.96, 34.31], [6.5, 3.8, 34.28], [7.94, 8.66, 45.29], [8.51, 10.26, 43.17], [7.94, 8.67, 40.87], [8.51, 10.29, 38.64], [7.97, 8.77, 36.43], [0.56, 9.46, 45.29], [1.12, 11.06, 43.17], [0.55, 9.47, 40.87], [1.13, 11.05, 38.6], [0.63, 9.45, 36.34], [3.4, 10.26, 45.29], [3.96, 11.86, 43.17], [3.39, 10.27, 40.87], [3.99, 11.88, 38.61], [3.47, 10.31, 36.46], [6.24, 11.06, 45.29], [6.8, 12.66, 43.17], [6.23, 11.06, 40.87], [6.79, 12.65, 38.55], [6.28, 11.09, 36.2], [9.08, 11.86, 45.29], [9.64, 13.46, 43.17], [9.07, 11.86, 40.87], [9.62, 13.49, 38.66], [9.08, 11.9, 36.48], [1.69, 12.66, 45.29], [2.26, 14.26, 43.17], [1.69, 12.66, 40.87], [2.25, 14.23, 38.74], [1.6, 12.81, 36.51], [4.53, 13.46, 45.29], [5.1, 0.68, 43.17], [4.53, 13.46, 40.87], [5.1, 0.65, 38.59], [4.56, 13.41, 36.33], [7.37, 14.26, 45.29], [7.94, 1.47, 43.17], [7.37, 14.26, 40.87], [7.91, 1.49, 38.6], [7.42, 14.28, 36.36], [10.21, 0.67, 45.29], [0.55, 2.27, 43.17], [10.21, 0.68, 40.87], [0.54, 2.29, 38.66], [10.14, 0.76, 36.48], [2.83, 1.47, 45.29], [3.39, 3.07, 43.17], [2.83, 1.48, 40.87], [3.39, 3.06, 38.6], [2.75, 1.29, 36.57], [5.67, 2.27, 45.29], [6.23, 3.87, 43.17], [5.67, 2.27, 40.87], [6.2, 3.83, 38.59], [5.58, 2.14, 36.28], [8.51, 3.07, 45.29], [9.07, 4.67, 43.17], [8.51, 3.07, 40.87], [9.06, 4.69, 38.58], [8.48, 3.14, 36.35], [1.13, 3.87, 45.29], [1.69, 5.47, 43.17], [1.12, 3.87, 40.87], [1.7, 5.46, 38.61], [1.18, 3.82, 36.43], [3.97, 4.67, 45.29], [4.53, 6.27, 43.17], [3.96, 4.67, 40.87], [4.53, 6.29, 38.54], [3.99, 4.6, 36.29], [6.81, 5.47, 45.29], [7.37, 7.07, 43.17], [6.8, 5.47, 40.87], [7.36, 7.1, 38.63], [6.75, 5.49, 36.46], [9.65, 6.27, 45.29], [10.21, 7.87, 43.17], [9.64, 6.27, 40.87], [10.21, 7.88, 38.56], [9.59, 6.25, 36.3], [2.26, 7.07, 45.29], [2.83, 8.67, 43.17], [2.26, 7.07, 40.87], [2.85, 8.66, 38.61], [2.26, 7.06, 36.41], [5.1, 7.86, 45.29], [5.67, 9.47, 43.17], [5.1, 7.87, 40.87], [5.68, 9.49, 38.52], [5.12, 7.91, 36.24]], "relaxed_positions_A": [[0.3, 5.99, 6.55], [9.06, 10.29, 7.66], [4.65, 3.67, 7.45], [7.86, 12.61, 7.38], [9.47, 0.11, 8.24], [7.32, 8.45, 7.78], [8.71, 2.45, 7.79], [4.73, 0.68, 8.16], [1.29, 10.12, 8.05], [1.19, 7.51, 8.31], [3.77, 7.21, 8.89], [2.02, 3.57, 9.02], [4.52, 11.44, 9.52], [6.68, 1.88, 9.37], [1.13, 13.74, 9.83], [6.94, 12.2, 9.93], [2.99, 1.35, 10.01], [8.12, 8.37, 10.24], [3.73, 4.99, 10.37], [10.02, 6.6, 10.5], [4.26, 9.13, 10.65], [6.25, 4.32, 10.2], [8.83, 10.8, 11.18], [7.22, 0.08, 11.3], [9.83, 0.29, 11.84], [9.84, 2.92, 11.89], [6.19, 7.91, 12.01], [2.18, 9.57, 12.29], [3.7, 1.23, 12.52], [1.04, 7.19, 12.76], [3.05, 5.44, 12.91], [7.16, 10.14, 13.14], [1.98, 3.02, 13.15], [0.32, 13.11, 13.76], [5.43, 11.93, 13.76], [8.88, 3.02, 14.37], [3.7, 10.14, 14.38], [7.81, 5.44, 14.6], [9.82, 7.19, 14.76], [7.16, 1.23, 15.0], [8.68, 9.57, 15.23], [4.67, 7.91, 15.51], [1.01, 2.89, 15.63], [1.06, 0.24, 15.71], [3.67, 0.0, 16.21], [2.02, 10.77, 16.36], [4.48, 4.23, 16.75], [6.59, 9.16, 16.84], [0.92, 6.57, 17.0], [6.93, 4.98, 17.09], [2.8, 8.41, 17.35], [7.96, 1.22, 17.43], [3.83, 12.18, 17.7], [9.83, 13.76, 17.78], [4.17, 1.97, 17.94], [6.27, 11.42, 18.04], [8.73, 3.58, 18.43], [7.08, 7.19, 18.58], [9.69, 7.43, 19.07], [9.75, 10.08, 19.16], [6.09, 0.72, 19.28], [2.08, 2.37, 19.55], [3.6, 8.42, 19.78], [0.93, 0.0, 20.02], [2.95, 12.63, 20.18], [7.05, 2.95, 20.4], [1.88, 10.21, 20.41], [0.21, 5.92, 21.02], [5.32, 4.74, 21.02], [8.77, 10.21, 21.64], [3.6, 2.95, 21.65], [7.7, 12.63, 21.87], [9.72, 0.0, 22.03], [7.05, 8.42, 22.27], [8.57, 2.37, 22.5], [4.56, 0.72, 22.77], [0.9, 10.08, 22.89], [0.96, 7.43, 22.98], [3.57, 7.19, 23.47], [1.92, 3.58, 23.62], [4.37, 11.42, 24.01], [6.48, 1.97, 24.11], [0.82, 13.76, 24.27], [6.82, 12.18, 24.35], [2.69, 1.22, 24.61], [7.85, 8.41, 24.7], [3.72, 4.98, 24.96], [9.72, 6.57, 25.05], [4.06, 9.16, 25.21], [6.17, 4.23, 25.3], [8.62, 10.77, 25.69], [6.98, 0.0, 25.84], [9.59, 0.24, 26.34], [9.64, 2.89, 26.42], [5.98, 7.91, 26.54], [1.97, 9.57, 26.82], [3.49, 1.23, 27.05], [0.83, 7.19, 27.29], [2.84, 5.44, 27.45], [6.94, 10.14, 27.67], [1.77, 3.02, 27.68], [0.11, 13.11, 28.29], [5.22, 11.93, 28.29], [8.66, 3.02, 28.9], [3.49, 10.14, 28.91], [7.59, 5.44, 29.14], [9.61, 7.19, 29.29], [6.95, 1.23, 29.53], [8.47, 9.57, 29.76], [4.19, 7.88, 29.95], [0.76, 2.83, 30.23], [0.85, 0.16, 30.32], [3.44, 0.07, 30.97], [1.76, 10.85, 30.77], [4.29, 4.39, 31.15], [6.42, 8.62, 31.26], [0.62, 6.8, 31.74], [6.28, 6.08, 31.36], [2.56, 8.6, 32.0], [7.87, 1.07, 32.02], [3.87, 12.03, 31.79], [9.4, 13.2, 31.97], [5.31, 2.04, 31.87], [5.99, 10.81, 32.68], [9.83, 4.26, 34.32], [7.34, 6.99, 34.48], [0.32, 7.56, 34.35], [8.99, 10.19, 34.35], [5.76, -0.12, 34.32], [2.86, 2.71, 34.5], [3.81, 6.3, 34.34], [10.0, 13.42, 34.52], [2.9, 11.98, 34.46], [8.53, 1.4, 34.39], [2.85, 8.87, 34.44], [6.34, 3.67, 34.5], [7.85, 8.56, 45.42], [8.41, 10.16, 43.31], [7.84, 8.56, 41.01], [8.41, 10.17, 38.79], [7.89, 8.66, 36.56], [0.46, 9.36, 45.42], [1.03, 10.96, 43.31], [0.46, 9.36, 41.01], [1.03, 10.94, 38.79], [0.54, 9.38, 36.49], [3.3, 10.16, 45.42], [3.87, 11.76, 43.31], [3.3, 10.16, 41.01], [3.89, 11.76, 38.82], [3.37, 10.2, 36.63], [6.14, 10.96, 45.42], [6.71, 12.56, 43.31], [6.14, 10.96, 41.01], [6.7, 12.53, 38.77], [6.2, 10.95, 36.48], [8.98, 11.76, 45.42], [9.55, 13.36, 43.31], [8.98, 11.76, 41.01], [9.52, 13.38, 38.81], [8.99, 11.81, 36.59], [1.6, 12.56, 45.42], [2.16, 14.16, 43.31], [1.6, 12.56, 41.01], [2.15, 14.13, 38.89], [1.44, 12.72, 36.63], [4.44, 13.36, 45.42], [5.0, 0.57, 43.31], [4.44, 13.36, 41.01], [4.99, 0.54, 38.77], [4.42, 13.25, 36.53], [7.28, 14.15, 45.42], [7.84, 1.37, 43.31], [7.28, 14.16, 41.01], [7.83, 1.39, 38.79], [7.35, 14.14, 36.57], [10.12, 0.57, 45.42], [0.46, 2.17, 43.31], [10.12, 0.57, 41.01], [0.47, 2.19, 38.81], [10.02, 0.67, 36.57], [2.74, 1.37, 45.42], [3.3, 2.97, 43.31], [2.73, 1.37, 41.01], [3.3, 2.97, 38.77], [2.65, 1.19, 36.7], [5.58, 2.17, 45.42], [6.14, 3.77, 43.31], [5.57, 2.17, 41.01], [6.11, 3.74, 38.77], [5.49, 1.99, 36.49], [8.41, 2.97, 45.42], [8.98, 4.57, 43.31], [8.41, 2.97, 41.01], [8.97, 4.59, 38.77], [8.4, 3.05, 36.53], [1.03, 3.77, 45.42], [1.6, 5.37, 43.31], [1.03, 3.77, 41.01], [1.61, 5.39, 38.79], [1.1, 3.76, 36.57], [3.87, 4.57, 45.42], [4.44, 6.17, 43.31], [3.87, 4.57, 41.01], [4.44, 6.17, 38.73], [3.89, 4.51, 36.48], [6.71, 5.36, 45.42], [7.28, 6.96, 43.31], [6.71, 5.37, 41.01], [7.28, 7.0, 38.79], [6.68, 5.39, 36.63], [9.55, 6.16, 45.42], [10.12, 7.76, 43.31], [9.55, 6.17, 41.01], [10.12, 7.78, 38.74], [9.53, 6.15, 36.45], [2.17, 6.96, 45.42], [2.73, 8.56, 43.31], [2.16, 6.97, 41.01], [2.75, 8.54, 38.77], [2.09, 6.97, 36.51], [5.01, 7.76, 45.42], [5.57, 9.36, 43.31], [5.0, 7.76, 41.01], [5.58, 9.37, 38.73], [5.01, 7.83, 36.44]], "largest_force_eV_per_A": 0.047}, "notes_on_the_results": {"warnings": ["The slab of Ga₇Te₁₀ carries a field, by which its levels are put 0.31 eV lower at the interface than in its middle. The values are less sure for that.", "Alone, the slab of Ga₇Te₁₀ has states deep in its gap, as a face that isn't fully reconstructed does. Its bare levels, the dipole and the work may therefore be far from a real surface's, and so may the line-up where the crystals hardly bond.", "The joined cell has rearranged, moving an atom of Ga in Ga₇Te₁₀ by 2.4 Å, and another search could end elsewhere.", "The crystals have begun to react or mix, and the values include that. These atoms have lost at least half of their shortest bonds to their own crystal, and are bonded to the other: 2 Te of Ga₇Te₁₀ (from Ga to Ta)."]}, "run_times": ["structure search with the learned potential PET-MAD and D3 (226 atoms): 786 s on 16 vCPUs (AMD EPYC).", "r²SCAN+rVV10 potentials and edges of a bulk crystal in our DFT code (34 atoms): 32 s on 16 vCPUs (Intel Xeon).", "HSE06 band edges of a bulk crystal in our DFT code (34 atoms): 57 s on 60 vCPUs (AMD EPYC).", "r²SCAN+rVV10 relaxation of a slab in our DFT code, 4 runs (90 to 226 atoms): 393 to 3,973 s each on 16 vCPUs (AMD EPYC, Intel Xeon).", "r²SCAN+rVV10 single point of a slab in our DFT code (226 atoms): 468 s on 60 vCPUs (Intel Xeon).", "r²SCAN+rVV10 single point of a slab in our DFT code, 2 runs (90 to 136 atoms): 111 to 260 s each on 16 vCPUs (AMD EPYC, Intel Xeon)."]}